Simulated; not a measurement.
{"formula": "Ca6PdO8", "space_group": "Fm-3m", "property": "lattice thermal conductivity", "of": {"temperature_K": 600}, "method": {"name": "the phonons' Boltzmann equation with three-phonon, four-phonon and isotope scattering, and wave-like tunnelling between branches, on forces from r²SCAN", "program": "The DFT code, phono3py 4.13 and FourPhonon 1.3, with our own scripts for the force constants", "known_error": "In our test of r²SCAN near 300 K on 44 crystals that are bonded in three dimensions, it lay typically 13% above single crystals' measured values and 50% above polycrystals', and one in ten was off by a factor of 2."}, "notes": ["The crystal is taken as perfectly ordered, and any mixing of its elements on one kind of site, as in a solid solution, would usually lower the conductivity, and greatly if their masses differ widely.", "The conductivity is a mean over directions, for the perfect lattice as it is at 0 K, whether or not that survives to this temperature.", "The force constants were fitted to the forces in 42 randomly displaced supercells, with Born charges found by perturbation theory with r²SCAN.", "The strongest bonds set the cubic forces' share, which says little of a loosely held atom.", "The carriers' medians are weighted by the heat that each mode carries, and that of the free path needn't be the product of the other two. These medians follow whichever modes still carry the heat, so more scattering can raise them.", "Branches are counted from the lowest at each wavevector.", "The phonons' mesh has 729 wavevectors, and a listed mode's share of the heat is that of all its equivalent wavevectors together. The modes nearest Γ also stand for the longer waves that the mesh misses, so their shares, and those of the lowest frequencies, depend on the mesh.", "Tunnelling between branches is in the conductivity, and is left out of the shares of the heat and of the medians.", "The grains' walls are taken to scatter every phonon.", "An element's sites are numbered in the order in which the structure lists them.", "Wavevectors q are in the reciprocal axes of the conventional cell.", "The remaining notes are on the crystal's structure and ground state.", "In our tests on compounds of Rh, Ir, Pd, Pt or Au with oxygen or a halogen, the gap in r²SCAN was typically 30 to 50% narrower than HSE06's, which may itself be too wide."], "structure": {"cell": {"a": 9.435}, "sites": [["Ca", "24d", 0, 0.25, 0.25], ["Pd", "4a", 0, 0, 0], ["O", "8c", 0.25, 0.25, 0.25], ["O", "24e", 0.2195, 0, 0]], "relaxed_in": "r²SCAN", "starting_structure": "a guess, made by putting other elements into another crystal's structure, and relaxing or resizing it with learned potentials"}, "values": {"conductivity_W_per_m_K": 6.0, "isotopically_pure_conductivity_W_per_m_K": 6.1, "conductivity_in_100_nm_grains_W_per_m_K": 4.3, "frequency_below_which_heat_is_carried_in_100_nm_grains_cm-1": {"50%": 100, "90%": 275}, "percent_of_heat_by_the_lowest_three_branches_in_100_nm_grains": 68, "lattice_thermal_diffusivity_mm2_per_s": 2.1, "isochoric_heat_capacity_MJ_per_m3_K": 2.8, "heat_carriers": {"median_free_path_nm": 26, "median_speed_km_per_s": 3.9, "median_lifetime_ps": 6.7, "percent_of_heat_capacity_that_carries_half_the_heat": 0.74}, "frequency_below_which_heat_is_carried_cm-1": {"50%": 80, "90%": 247}, "percent_of_heat_by_frequency_cm-1": {"0 to 50": 30, "50 to 100": 34, "100 to 150": 15, "150 to 200": 5, "200 to 250": 7, "250 to 300": 4, "300 to 350": 2, "over 350": 4}, "percent_of_heat_by_branch": {"1": 34, "2": 22, "3": 23, "4": 1, "5": 1, "6": 1, "7 to 45": 19}, "modes_that_carry_the_most_heat": [{"branch": 3, "at": "q = (1/9, 1/9, 1/9)", "equivalent_wavevectors": 8, "frequency_cm-1": 49, "speed_km_per_s": 7.1, "lifetime_ps": 25, "percent_of_heat": 9.4}, {"branch": 1, "at": "q = (2/9, 0, 0)", "equivalent_wavevectors": 6, "frequency_cm-1": 31, "speed_km_per_s": 3.9, "lifetime_ps": 69, "percent_of_heat": 5.5}, {"branch": 2, "at": "q = (2/9, 0, 0)", "equivalent_wavevectors": 6, "frequency_cm-1": 31, "speed_km_per_s": 3.9, "lifetime_ps": 69, "percent_of_heat": 5.5}, {"branch": 1, "at": "q = (2/9, 2/9, 0)", "equivalent_wavevectors": 12, "frequency_cm-1": 45, "speed_km_per_s": 4.0, "lifetime_ps": 38, "percent_of_heat": 5.2}, {"branch": 1, "at": "q = (4/9, 2/9, 0)", "equivalent_wavevectors": 24, "frequency_cm-1": 70, "speed_km_per_s": 3.8, "lifetime_ps": 17, "percent_of_heat": 3.5}, {"branch": 3, "at": "q = (2/9, 2/9, 0)", "equivalent_wavevectors": 12, "frequency_cm-1": 80, "speed_km_per_s": 6.6, "lifetime_ps": 7.3, "percent_of_heat": 2.7}, {"branch": 3, "at": "q = (1/3, 1/9, 1/9)", "equivalent_wavevectors": 24, "frequency_cm-1": 94, "speed_km_per_s": 6.4, "lifetime_ps": 3.7, "percent_of_heat": 2.4}, {"branch": 2, "at": "q = (1/9, 1/9, 1/9)", "equivalent_wavevectors": 8, "frequency_cm-1": 30, "speed_km_per_s": 4.4, "lifetime_ps": 15, "percent_of_heat": 2.1}], "heat_capacity_weighted_anharmonic_linewidth_percent_of_frequency": 3.1, "cubic_forces_at_classical_thermal_displacements_percent_of_harmonic": 23, "four_phonon_percent_of_heat_carrying_phonons_scattering": 8, "tunnelling_percent_of_conductivity": 11}, "ground_state": {"method": "r²SCAN", "program": "dft", "energy_above_hull_meV_per_atom": 0, "magnetic_order": "none"}, "notes_on_the_results": {"notes": ["The conductivity would be 9% higher without four-phonon scattering, and unchanged in the relaxation-time approximation.", "Our own correction for the longest sound waves, which phono3py's mesh samples poorly, gives 12% of the conductivity.", "Tunnelling isn't calculated again for the mean values without four-phonon scattering, with one isotope of each element and in grains, but is held at 0.68 W/(m K).", "By the fitted force constants, the lowest optical mode at Γ is 145 cm⁻¹, with 97% of its kinetic energy on Ca; and the lowest mode of the waves that double the cell, at L, is 106 cm⁻¹, moving the atoms mostly across the wavevector, with 43% of its kinetic energy on Ca, 34% on Pd and 23% on O (20% on O2).", "A separate calculation of its harmonic spectrum, by frozen waves, found no imaginary mode at its own wavevectors."]}, "run_times": {"this_property": ["Drawing of randomly displaced supercells: 2 s on 4 vCPUs (Intel Xeon).", "r²SCAN single point, 46 runs: from 8 s (45 atoms, 12 k-points) to 33 s (45 atoms, 24 k-points) on 16 vCPUs, summing to 14 min.", "r²SCAN DFPT permittivity and Born charges with their ground state (15 atoms, 4×4×4 k-mesh, further k-points of its own for the field's response): 11 s on 16 vCPUs (Intel Xeon).", "phono3py and FourPhonon, phonon Boltzmann transport with three-phonon scattering and randomly sampled four-phonon processes, after a fit of force constants to given forces (15 atoms, 729 three-phonon q-points): 2.4 min on 16 vCPUs (Intel Xeon).", "Together these used 4.5 vCPU-hours."]}}